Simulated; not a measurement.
{"formula": "Hf4VBi2", "space_group": "I4/mcm", "property": "Bader charges", "method": {"name": "r²SCAN, with Bader's analysis of the density", "program": "our DFT code", "known_error": "In our tests on over 100 crystals, our DFT code's and VASP's mean charges of an element differed by 0.01 e in the median, and by about 0.3 e at most, in perchlorates, where our DFT code's match a calculation with all the electrons."}, "notes": ["A Bader charge is not an oxidation state: in a salt it's usually smaller, and in an alloy it also counts how the atoms share the space.", "Our own script averages the atoms' charges, and gives any maximum of the density on a bond between two like atoms of a non-metal or metalloid to those atoms.", "Electrons between the atoms, as in an electride, count as an atom's unless the density has a maximum there.", "The values leave out spin–orbit coupling."], "values": {"mean_charges_e": {"Hf": 0.94, "V": -1.21, "Bi": -1.27}, "mean_basin_volumes_Å3": {"Hf": 18.3, "V": 18.0, "Bi": 37.7}}, "structure": {"cell": {"a": 11.05, "c": 5.454}, "sites": [["Hf", "16k", 0.0813, 0.1954, 0], ["V", "4a", 0, 0, 0.25], ["Bi", "8h", 0.1401, 0.6401, 0]], "relaxed_in": "r²SCAN", "starting_structure": "a guess, made by putting other elements into another crystal's structure, and relaxing or resizing it with learned potentials"}, "ground_state": {"method": "r²SCAN", "program": "our DFT code", "energy_above_hull_meV_per_atom": 0, "magnetic_order": "none"}, "run_times": {"this_property": ["Our DFT code, r²SCAN single point with Bader charges (14 atoms, 320 k-points): 3.2 min on 4 vCPUs (Intel Xeon)."]}}